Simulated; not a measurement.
{"series": "Adsorption of SiCl4 on α-Al₂O₃(0001)", "what_changes": "how the surface is ended", "about": "These values are gathered from the members' own records, and the series may have further members that aren't given here. A pair of members is compared in the methods that have both. The methods disagree on it if two put it in opposite orders, each by more than any stated margin, and it's otherwise too close to tell if one is within that margin. Signs are counted likewise. A percentage is null where the mean size is within the margin. Agreement between methods doesn't show that they're right.", "quantities": [{"quantity": "adsorption energy, in eV", "methods_and_checks": ["Plane-wave PAW DFT, with one adsorbate in a periodic slab's cell. A learned potential proposed the poses, r²SCAN+rVV10 relaxed the best, and the other functionals took its lowest structure, which they relaxed again on metals and left as it was elsewhere, so another form may be lower in them. Each value is for the lowest structure found in which the adsorbate stays whole, counted from the clean slab and the free adsorbate, and is negative for binding. A member that reacted in every start, or in effect in its lowest structure, is missing. Reactions weren't searched for and no barrier was calculated, so a member with no remark on a lower product may be only metastable too. Members can also differ in their cell, as each one's coverage shows, and unlike surfaces in their slab's thickness and in how fully they're ended."], "members": [{"member": "bare α-Al₂O₃(0001)", "note": "0.7 per nm²; Cl bonded to the surface's Al at 2.48 Å; the search also met a lower product of a reaction, at -2.23 eV in r²SCAN+rVV10; its class is unchecked against measurements", "r²SCAN+rVV10": -0.71, "rev-vdW-DF2": -0.61, "RPBE-D3": -0.64, "HSE06-D3": -0.9, "ωB97M-V": -0.74}, {"member": "chlorinated α-Al₂O₃(0001), with 5.1 terminal Cl and 5.1 bridging OH per nm²", "note": "0.7 per nm²; no bond to the surface; its class is unchecked against measurements", "r²SCAN+rVV10": -0.23, "rev-vdW-DF2": -0.21, "RPBE-D3": -0.24, "HSE06-D3": -0.32, "ωB97M-V": -0.26}, {"member": "fluorinated α-Al₂O₃(0001), with 15.3 bridging F per nm²", "note": "0.7 per nm²; no bond to the surface; its class is unchecked against measurements", "r²SCAN+rVV10": -0.33, "rev-vdW-DF2": -0.28, "RPBE-D3": -0.34, "HSE06-D3": -0.45, "ωB97M-V": -0.36}, {"member": "fluorinated α-Al₂O₃(0001), with 5.1 terminal F and 5.1 bridging F per nm²", "note": "0.7 per nm²; no bond to the surface; its class is unchecked against measurements", "r²SCAN+rVV10": -0.4, "rev-vdW-DF2": -0.24, "RPBE-D3": -0.22, "HSE06-D3": -0.42, "ωB97M-V": -0.41}, {"member": "hydroxylated α-Al₂O₃(0001), with 15.3 bridging OH per nm²", "note": "0.7 per nm²; hydrogen-bonded; its class is unchecked against measurements", "r²SCAN+rVV10": -0.45, "rev-vdW-DF2": -0.4, "RPBE-D3": -0.48, "HSE06-D3": -0.58, "ωB97M-V": -0.49}, {"member": "hydroxylated α-Al₂O₃(0001), with 5.1 terminal OH and 5.1 bridging OH per nm²", "note": "0.7 per nm²; Si bonded to the surface's O at 1.86 Å, hydrogen-bonded; the search also met a lower product of a reaction, at -1.40 eV in r²SCAN+rVV10; its class is unchecked against measurements", "r²SCAN+rVV10": -0.41, "rev-vdW-DF2": -0.27, "RPBE-D3": -0.15, "HSE06-D3": -0.5, "ωB97M-V": -0.45}], "agreement": {"margin": 0.05, "all methods": {"on_each_member's_sign": {"agree": 6, "disagree": 0}, "on_each_pair's_order": {"agree": 8, "disagree": 4, "too_close_to_tell": 3}}, "rev-vdW-DF2 against r²SCAN+rVV10": {"on_each_member's_sign": {"agree": 6, "disagree": 0}, "on_each_pair's_order": {"agree": 9, "disagree": 0, "too_close_to_tell": 6}, "mean_difference": 0.0867, "mean_absolute_difference_as_percent_of_the_mean_size": 20.6, "mean_absolute_difference_in_changes_between_members_as_percent_of_their_mean_size": 36.8}, "RPBE-D3 against r²SCAN+rVV10": {"on_each_member's_sign": {"agree": 6, "disagree": 0}, "on_each_pair's_order": {"agree": 8, "disagree": 3, "too_close_to_tell": 4}, "mean_difference": 0.0767, "mean_absolute_difference_as_percent_of_the_mean_size": 22.1, "mean_absolute_difference_in_changes_between_members_as_percent_of_their_mean_size": 75.8}, "HSE06-D3 against r²SCAN+rVV10": {"on_each_member's_sign": {"agree": 6, "disagree": 0}, "on_each_pair's_order": {"agree": 10, "disagree": 0, "too_close_to_tell": 5}, "mean_difference": -0.107, "mean_absolute_difference_as_percent_of_the_mean_size": 25.3, "mean_absolute_difference_in_changes_between_members_as_percent_of_their_mean_size": 36.1}, "ωB97M-V against r²SCAN+rVV10": {"on_each_member's_sign": {"agree": 6, "disagree": 0}, "on_each_pair's_order": {"agree": 11, "disagree": 0, "too_close_to_tell": 4}, "mean_difference": -0.03, "mean_absolute_difference_as_percent_of_the_mean_size": 7.1, "mean_absolute_difference_in_changes_between_members_as_percent_of_their_mean_size": 6.5}}}]}